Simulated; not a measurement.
{"formula": "AuSe2O5", "space_group": "C2/c", "property": "magnetic ground state among collinear orders", "method": {"name": "r²SCAN+rVV10", "program": "dft", "known_error": "On insulators without a U in our tests, it told rightly whether a magnet has a net moment or is an antiferromagnet in 124 of 135, missed measured ordered moments by 0.4 μB on average, and gave an order to 9 of 22 that really have none. Its competing phases and elements may have used one too. Put on one zero, their energies agreed within 0.13 meV per atom in nine of ten, but about one magnetic run in fifty ended in another state."}, "notes": ["The moments are spins alone, and a site's is that within a sphere whose radius is about 0.4 of its atom's shortest bond.", "A label such as O2 counts that element's sites, in the structure's order.", "The values with spin–orbit coupling rest on a further run, with no atom moved and the spins started along c. All the others leave it out.", "Without a U, the gap in r²SCAN+rVV10 of a compound with moments on an open d shell can be several times too narrow."], "caution": "Some of these results are doubtful; see the notes after them.", "structure": {"cell": {"a": 12.244, "b": 5.807, "c": 7.086, "beta": 108.6}, "sites": [["Au", "4a", 0, 0, 0], ["Se", "8f", 0.1417, 0.4188, 0.326], ["O", "4e", 0, 0.5493, 0.25], ["O", "8f", 0.1324, 0.2423, 0.511], ["O", "8f", 0.1332, 0.2438, 0.1329]], "relaxed_in": "r²SCAN+rVV10", "starting_structure": "a guess, made by putting other elements into another crystal's structure, and relaxing or resizing it with learned potentials"}, "values": {"magnetic_order": "antiferromagnetic", "kind_of_order_is_decided_in_this_method": true, "net_moment_μB_per_formula_unit": 0.0, "site_moments_μB": {"Au": [0.4, -0.4], "O2": [0.06, -0.06], "O3": [0.06, -0.06]}, "with_spin_orbit": {"sizes_of_spin_moments_μB": {"Au": 0.39}}, "without_it_on_the_same_k_points": {"sizes_of_spin_moments_μB": {"Au": 0.4}}, "list_of_orders": [{"order": "the ground state's order (spins opposed in all of the Au–Au pairs at 3.55 Å, none at 5.85 Å, none at 6.67 Å and all at 6.75 Å)", "energy_meV_per_magnetic_atom": -63}, {"order": "spins opposed in all of the Au–Au pairs at 3.55 Å, none at 5.85 Å, all at 6.67 Å and none at 6.75 Å", "energy_meV_per_magnetic_atom": -63}, {"order": "spins opposed in all of the Au–Au pairs at 3.55 Å, all at 5.85 Å, half at 6.67 Å and half at 6.75 Å", "energy_meV_per_magnetic_atom": -60}, {"order": "spins opposed in half of the Au–Au pairs at 3.55 Å, none at 5.85 Å, half at 6.67 Å and all at 6.75 Å", "energy_meV_per_magnetic_atom": -27}, {"order": "no moments", "energy_meV_per_magnetic_atom": 0}]}, "ground_state": {"method": "r²SCAN+rVV10", "program": "dft", "energy_above_hull_meV_per_atom": 56}, "notes_on_the_results": {"notes": ["By their coarse meshes of k-points, the list's energies can be several meV off.", "Spins are opposed in all of the Au–Au pairs at 3.54 Å. The spins form alternating (1 0 −1) layers, 3.4 Å apart.", "This is the lowest state found from 17 collinear starts. The list's distances and energies, per Au, are from rougher runs with fewer k-points, on the structure relaxed from parallel spins. With the two compared states relaxed and with the full k-points, this state lies 61 meV per Au below the state without moments. The list leaves out further states, from −26 up. In the list, the state at 0 is a metal."]}}